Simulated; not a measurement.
{"material": "P2₁/c As₂Se₃(010) on I-4 ZnIn₂Te₄(100)", "family": "junctions of semiconductors and insulators", "design": {"substrate": "ZnIn2Te4", "film": "As2Se3", "fit": 1}, "method": "One abrupt interface between two stoichiometric slabs in vacuum, at 0 K, with the film strained to the substrate. Indices are on the axes of each space group's standard setting. Each crystal was relaxed beforehand in r²SCAN+rVV10 in VASP. The learned potential PET-MAD ranked its faces and endings, and with D3 chose the arrangement, and but for magnetic metals and some other magnets set the film's thinning and inner displacements and each slab's far face, which DFT holds as they are. r²SCAN+rVV10 in our DFT code (PAW, 480 eV, dipole correction) relaxed up to 6 Å on each side of the interface, and the same atoms of each slab alone, for up to three pairs of endings. The values are those of the pair with the highest work of separation less the cost of its two cuts, which is the potential's less what the bare slabs gain in DFT. Band edges are those of the unstrained bulk crystals in HSE06, plus any spin–orbit shift from r²SCAN in VASP, lined up by the atoms' potentials in each slab's middle, and followed to the interface along any field there.", "check_against_measurements": {"summary": "The valence offsets were compared with published measurements on 103 pairs, whatever face was measured, and the conduction offsets on 40, many of them derived from measured gaps. They were 0.91 and 0.93 eV off (root mean square). Half of the valence offsets were within 0.38 eV, but 19 missed by over 1 eV, and the worst by 3.9 eV. Sorted afterwards, those with a face that is said to be made neutral by a partly filled plane, or with a warning of a field, did no better than predicting no change, and those with a gap of over 6 eV were about 1.2 eV off. The work and the dipole are unchecked. About a fifth of the library was added after this comparison: most of its magnets, ordered alloys and semimetals, every crystal of over 24 atoms, and those with Pr, Nd or a noble gas.", "properties": {"valence offset": {"bar": "missed, with a mean error in a change of 0.92 eV, against a bar of 0.35 and 1.76 for predicting no change", "least_change_taken_as_resolved": "0.95 eV"}, "conduction offset": {"bar": "missed, with a mean error in a change of 0.70 eV, against a bar of 0.35 and 1.42 for predicting no change", "least_change_taken_as_resolved": "0.95 eV"}}}, "known_limit": "Our DFT code often warns that a k-mesh, which is shifted off Γ, lacks the crystal's symmetry. For 107 bulk crystals with that warning, the HSE06 gaps were within 0.1 eV of VASP's. Its effect on the slabs is untested.", "warnings": ["Nothing tests how far the two crystals would react in time, or whether this interface could be grown. Other faces, endings or oxygen contents can give very different values."], "caution": "Some of these results are doubtful; see the notes after them.", "substrate": {"formula": "ZnIn2Te4", "space_group": "I-4", "lattice_lengths_A": [6.153, 6.153, 12.383], "face": "(100)", "cells_in_the_ending": 1, "outer_planes_before_relaxing": "Te₂, ZnIn₂ at 1.8 Å (the cut goes through a plane of Te₃, and leaves it partly filled, with Te₂)", "on_the_relaxed_bare_face": "each element's outermost atom lies at a depth of 0.0 Å for Te, 1.5 Å for In and 2.2 Å for Zn", "hse06_gap_eV": 1.45, "r2scan_rvv10_gap_without_spin_orbit_coupling_eV": 1.36, "spin_orbit_coupling_included": true, "bare_ionisation_energy_eV": 5.77, "bare_electron_affinity_eV": 4.32}, "film": {"formula": "As2Se3", "space_group": "P2_1/c", "lattice_lengths_A": [4.306, 9.982, 12.828], "face": "(010)", "cells_in_the_ending": 1, "outer_planes_before_relaxing": "Se₂, As₂Se at 1.0 Å, As₂Se at 2.2 Å, Se₂ at 3.0 Å", "on_the_relaxed_bare_face": "each element's outermost atom lies at a depth of 0.0 Å for Se and 0.9 Å for As", "note": "The lattice lengths are the unstrained crystal's, and the bare levels the strained film's.", "hse06_gap_eV": 1.96, "r2scan_rvv10_gap_without_spin_orbit_coupling_eV": 1.47, "spin_orbit_coupling_included": true, "bare_ionisation_energy_eV": 5.64, "bare_electron_affinity_eV": 3.67}, "fit": "3 cells of As₂Se₃(010) on 2 of ZnIn₂Te₄(100), with [101] along [010], in 152.4 Å² and 262 atoms; the film is strained by +1.6% and −4.2% in the plane and +0.6% along its normal", "values": {"valence_offset_eV": 0.18, "conduction_offset_eV": 0.7, "work_of_separation_J_per_m2": 0.16, "shortest_distance_across_A": 3.42, "interface_dipole_eV": 0.05, "alignment": "staggered (type II), with the lower conduction edge in ZnIn₂Te₄ and the higher valence edge in As₂Se₃"}, "standard_errors": {}, "definitions": {"valence_offset_eV": "The film's valence edge less the substrate's.", "conduction_offset_eV": "The film's conduction edge less the substrate's.", "work_of_separation_J_per_m2": "The energy to part the interface into two relaxed slabs, with the film still strained.", "shortest_distance_across_A": "The shortest distance between an atom of the substrate and one of the film.", "interface_dipole_eV": "How far joining raises the film's levels against the substrate's, from where a common vacuum level puts them."}, "search": ["the learned potential PET-MAD, with D3's dispersion, relaxed 32 placings, and has a work of separation of 0.17 J/m² for this one", "ZnIn₂Te₄ ends, before relaxing and in one cell of its face, in Te₂, ZnIn₂ at 1.8 Å (the cut goes through a plane of Te₃, and leaves it partly filled, with Te₂)", "As₂Se₃ ends, before relaxing and in one cell of its face, in Se₂, As₂Se at 1.0 Å, As₂Se at 2.2 Å, Se₂ at 3.0 Å"], "other_endings": [], "bonding": "shortest distance across 3.42 Å (Se–Te, the film's atom first); contacts within 1.17 times their covalent radii and 0.7 Å of both atoms' shortest: none", "structure": {"cell_A": [[12.306, 0.0, 0.0], [0.0, 12.383, 0.0], [0.0, 0.0, 64.0]], "symbols": "Te Te Zn In In Te Te Te Te Zn In In Te Te Te Te Zn In In Te Te Te Te Zn In In Te Te Te Te Zn In In Te Te Te Te Zn In In Te Te Te Te Zn In In Te Te Te Te Zn In In Te Te Te Te Zn In In Te Te Te Te Zn In In Te Te Te Te Zn In In Te Te Te Te Zn In In Te Te Te Te Zn In In Te Te Te Te Zn In In Te Te Te Te Zn In In Te Te Te Te Zn In In Te Te Se Se As As Se Se As As Se Se Se Se As As Se Se As As Se Se Se Se As As Se Se As As Se Se Se Se As As Se Se As As Se Se Se Se As As Se Se As As Se Se Se Se As As Se Se As As Se Se Se Se As As Se Se As As Se Se Se Se As As Se Se As As Se Se Se Se As As Se Se As As Se Se Se Se As As Se Se As As Se Se Se Se As As Se Se As As Se Se Se Se As As Se Se As As Se Se Se Se As As Se Se As As Se Se Se Se As As Se Se As As Se Se Se Se As As Se Se As As Se Se", "substrate_atoms": 112, "positions_from_the_learned_potential_A": [[4.68, 10.9, 6.51], [1.63, 7.57, 6.58], [2.68, 6.66, 8.67], [3.5, 11.87, 8.72], [6.19, 9.18, 8.08], [1.45, 4.57, 9.66], [4.84, 1.67, 9.79], [4.49, 7.92, 10.02], [1.48, 10.67, 10.12], [6.15, 0.03, 11.45], [6.14, 6.19, 11.45], [3.06, 3.11, 11.45], [4.52, 10.75, 12.75], [1.77, 7.83, 12.89], [1.31, 1.64, 13.07], [4.71, 4.55, 13.21], [3.08, 6.19, 14.52], [3.08, 12.38, 14.52], [6.15, 9.29, 14.52], [1.45, 4.55, 15.83], [4.84, 1.64, 15.97], [4.39, 7.83, 16.15], [1.63, 10.75, 16.29], [6.15, 12.38, 17.6], [6.15, 6.19, 17.6], [3.08, 3.1, 17.6], [4.52, 10.75, 18.91], [1.77, 7.83, 19.04], [1.31, 1.64, 19.23], [4.71, 4.55, 19.36], [3.08, 6.19, 20.67], [3.08, 12.38, 20.67], [6.15, 9.29, 20.67], [1.45, 4.55, 21.98], [4.84, 1.64, 22.12], [4.39, 7.83, 22.3], [1.63, 10.75, 22.44], [6.15, 12.38, 23.75], [6.15, 6.19, 23.75], [3.08, 3.1, 23.75], [4.52, 10.75, 25.06], [1.77, 7.83, 25.2], [1.31, 1.64, 25.38], [4.71, 4.55, 25.52], [3.07, 6.22, 26.81], [3.08, 12.37, 26.82], [6.16, 9.3, 26.82], [1.58, 4.49, 28.16], [4.76, 1.72, 28.25], [4.39, 7.86, 28.49], [1.63, 10.72, 28.6], [0.37, 0.44, 29.5], [11.89, 5.71, 29.59], [3.06, 3.02, 30.16], [1.52, 1.28, 31.57], [4.55, 4.73, 31.77], [10.83, 10.9, 6.51], [7.78, 7.57, 6.58], [8.83, 6.66, 8.67], [9.65, 11.87, 8.72], [0.04, 9.18, 8.08], [7.6, 4.57, 9.66], [11.0, 1.67, 9.79], [10.64, 7.92, 10.02], [7.64, 10.67, 10.12], [0.0, 0.03, 11.45], [12.29, 6.19, 11.45], [9.21, 3.11, 11.45], [10.68, 10.75, 12.75], [7.92, 7.83, 12.89], [7.46, 1.64, 13.07], [10.86, 4.55, 13.21], [9.23, 6.19, 14.52], [9.23, 12.38, 14.52], [12.31, 9.29, 14.52], [7.6, 4.55, 15.83], [11.0, 1.64, 15.97], [10.54, 7.83, 16.15], [7.78, 10.75, 16.29], [12.31, 12.38, 17.6], [12.31, 6.19, 17.6], [9.23, 3.1, 17.6], [10.68, 10.75, 18.91], [7.92, 7.83, 19.04], [7.46, 1.64, 19.23], [10.86, 4.55, 19.36], [9.23, 6.19, 20.67], [9.23, 12.38, 20.67], [12.31, 9.29, 20.67], [7.6, 4.55, 21.98], [11.0, 1.64, 22.12], [10.54, 7.83, 22.3], [7.78, 10.75, 22.44], [12.31, 12.38, 23.75], [12.31, 6.19, 23.75], [9.23, 3.1, 23.75], [10.68, 10.75, 25.06], [7.92, 7.83, 25.2], [7.46, 1.64, 25.38], [10.86, 4.55, 25.52], [9.23, 6.22, 26.81], [9.22, 12.37, 26.81], [0.01, 9.29, 26.81], [7.75, 4.48, 28.16], [10.9, 1.75, 28.2], [10.53, 7.86, 28.5], [7.78, 10.74, 28.62], [6.53, 0.45, 29.61], [5.72, 5.68, 29.55], [9.23, 3.0, 30.16], [7.77, 1.26, 31.66], [10.71, 4.71, 31.81], [7.37, 1.14, 57.49], [0.57, 1.12, 57.34], [5.67, 12.0, 56.62], [2.27, 11.98, 56.47], [10.15, 3.08, 56.46], [3.99, 1.02, 55.47], [8.44, 1.66, 55.41], [11.78, 1.68, 55.29], [6.74, 3.19, 54.56], [1.21, 3.18, 54.38], [9.89, 11.73, 52.52], [4.37, 11.76, 52.22], [11.63, 0.85, 51.63], [2.67, 0.89, 51.4], [7.09, 1.54, 51.4], [0.94, 11.85, 50.39], [8.84, 2.96, 50.4], [5.46, 2.91, 50.17], [10.53, 1.44, 49.58], [3.73, 1.41, 49.28], [7.44, 1.24, 47.49], [0.65, 1.21, 47.2], [5.71, 12.13, 46.6], [2.35, 12.08, 46.38], [10.24, 3.18, 46.38], [4.08, 1.11, 45.36], [8.5, 1.77, 45.37], [11.87, 1.81, 45.15], [6.8, 3.28, 44.55], [1.29, 3.32, 44.26], [9.89, 11.73, 42.47], [4.37, 11.76, 42.17], [11.63, 0.85, 41.59], [2.67, 0.89, 41.35], [7.09, 1.54, 41.36], [0.94, 11.85, 40.35], [8.84, 2.96, 40.36], [5.46, 2.91, 40.12], [10.53, 1.44, 39.54], [3.73, 1.41, 39.24], [7.39, 1.02, 37.35], [0.55, 1.02, 37.13], [5.63, 11.93, 36.46], [2.27, 11.88, 36.32], [10.15, 3.01, 36.2], [3.99, 0.95, 35.31], [8.41, 1.57, 35.22], [11.86, 1.65, 35.04], [6.67, 3.08, 34.42], [1.31, 3.21, 34.36], [7.37, 9.39, 57.49], [0.57, 9.37, 57.34], [5.67, 7.87, 56.62], [2.27, 7.85, 56.47], [10.15, 11.33, 56.46], [3.99, 9.28, 55.47], [8.44, 9.91, 55.41], [11.78, 9.94, 55.29], [6.74, 11.45, 54.56], [1.21, 11.44, 54.38], [9.89, 7.6, 52.52], [4.37, 7.63, 52.22], [11.63, 9.1, 51.63], [2.67, 9.15, 51.4], [7.09, 9.8, 51.4], [0.94, 7.72, 50.39], [8.84, 11.21, 50.4], [5.46, 11.17, 50.17], [10.53, 9.69, 49.58], [3.73, 9.67, 49.28], [7.44, 9.5, 47.49], [0.65, 9.47, 47.2], [5.71, 8.0, 46.6], [2.35, 7.96, 46.38], [10.24, 11.44, 46.38], [4.08, 9.37, 45.36], [8.5, 10.02, 45.37], [11.87, 10.07, 45.15], [6.8, 11.53, 44.55], [1.29, 11.57, 44.26], [9.89, 7.6, 42.47], [4.37, 7.63, 42.17], [11.63, 9.1, 41.59], [2.67, 9.15, 41.35], [7.09, 9.8, 41.36], [0.94, 7.72, 40.35], [8.84, 11.21, 40.36], [5.46, 11.17, 40.12], [10.53, 9.69, 39.54], [3.73, 9.67, 39.24], [7.38, 9.29, 37.32], [0.57, 9.27, 37.17], [5.65, 7.78, 36.43], [2.28, 7.75, 36.32], [10.14, 11.26, 36.21], [4.0, 9.17, 35.28], [8.41, 9.83, 35.22], [11.82, 9.83, 35.1], [6.69, 11.36, 34.39], [1.24, 11.32, 34.23], [7.37, 5.27, 57.49], [0.57, 5.24, 57.34], [5.67, 3.74, 56.62], [2.27, 3.73, 56.47], [10.15, 7.21, 56.46], [3.99, 5.15, 55.47], [8.44, 5.78, 55.41], [11.78, 5.81, 55.29], [6.74, 7.32, 54.56], [1.21, 7.31, 54.38], [9.89, 3.48, 52.52], [4.37, 3.5, 52.22], [11.63, 4.98, 51.63], [2.67, 5.02, 51.4], [7.09, 5.67, 51.4], [0.94, 3.6, 50.39], [8.84, 7.08, 50.4], [5.46, 7.04, 50.17], [10.53, 5.57, 49.58], [3.73, 5.54, 49.28], [7.44, 5.37, 47.49], [0.65, 5.34, 47.2], [5.71, 3.87, 46.6], [2.35, 3.83, 46.38], [10.24, 7.31, 46.38], [4.08, 5.24, 45.36], [8.5, 5.89, 45.37], [11.87, 5.94, 45.15], [6.8, 7.41, 44.55], [1.29, 7.44, 44.26], [9.89, 3.48, 42.47], [4.37, 3.5, 42.17], [11.63, 4.98, 41.59], [2.67, 5.02, 41.35], [7.09, 5.67, 41.36], [0.94, 3.6, 40.35], [8.84, 7.08, 40.36], [5.46, 7.04, 40.12], [10.53, 5.57, 39.54], [3.73, 5.54, 39.24], [7.42, 5.18, 37.36], [0.57, 5.24, 37.26], [5.69, 3.65, 36.55], [2.27, 3.66, 36.51], [10.13, 7.12, 36.2], [4.0, 5.06, 35.46], [8.43, 5.67, 35.22], [11.85, 5.69, 35.14], [6.71, 7.2, 34.37], [1.24, 7.21, 34.23]], "relaxed_positions_A": [[4.68, 10.9, 6.51], [1.63, 7.57, 6.58], [2.68, 6.66, 8.67], [3.5, 11.87, 8.72], [6.19, 9.18, 8.08], [1.45, 4.57, 9.66], [4.84, 1.67, 9.79], [4.49, 7.92, 10.02], [1.48, 10.67, 10.12], [6.15, 0.03, 11.45], [6.14, 6.19, 11.45], [3.06, 3.11, 11.45], [4.52, 10.75, 12.75], [1.77, 7.83, 12.89], [1.31, 1.64, 13.07], [4.71, 4.55, 13.21], [3.08, 6.19, 14.52], [3.08, 12.38, 14.52], [6.15, 9.29, 14.52], [1.45, 4.55, 15.83], [4.84, 1.64, 15.97], [4.39, 7.83, 16.15], [1.63, 10.75, 16.29], [6.15, 12.38, 17.6], [6.15, 6.19, 17.6], [3.08, 3.1, 17.6], [4.52, 10.75, 18.91], [1.77, 7.83, 19.04], [1.31, 1.64, 19.23], [4.71, 4.55, 19.36], [3.08, 6.19, 20.67], [3.08, 12.38, 20.67], [6.15, 9.29, 20.67], [1.45, 4.55, 21.98], [4.84, 1.64, 22.12], [4.39, 7.83, 22.3], [1.63, 10.75, 22.44], [6.15, 12.38, 23.75], [6.15, 6.19, 23.75], [3.08, 3.1, 23.75], [4.52, 10.75, 25.06], [1.77, 7.83, 25.2], [1.31, 1.64, 25.38], [4.71, 4.55, 25.52], [3.08, 6.23, 26.82], [3.09, 12.37, 26.83], [6.16, 9.29, 26.82], [1.59, 4.49, 28.15], [4.75, 1.74, 28.25], [4.4, 7.86, 28.49], [1.62, 10.72, 28.6], [0.36, 0.46, 29.48], [11.92, 5.7, 29.61], [3.05, 3.03, 30.2], [1.51, 1.26, 31.55], [4.52, 4.76, 31.79], [10.83, 10.9, 6.51], [7.78, 7.57, 6.58], [8.83, 6.66, 8.67], [9.65, 11.87, 8.72], [0.04, 9.18, 8.08], [7.6, 4.57, 9.66], [11.0, 1.67, 9.79], [10.64, 7.92, 10.02], [7.64, 10.67, 10.12], [0.0, 0.03, 11.45], [12.29, 6.19, 11.45], [9.21, 3.11, 11.45], [10.68, 10.75, 12.75], [7.92, 7.83, 12.89], [7.46, 1.64, 13.07], [10.86, 4.55, 13.21], [9.23, 6.19, 14.52], [9.23, 12.38, 14.52], [12.31, 9.29, 14.52], [7.6, 4.55, 15.83], [11.0, 1.64, 15.97], [10.54, 7.83, 16.15], [7.78, 10.75, 16.29], [12.31, 12.38, 17.6], [12.31, 6.19, 17.6], [9.23, 3.1, 17.6], [10.68, 10.75, 18.91], [7.92, 7.83, 19.04], [7.46, 1.64, 19.23], [10.86, 4.55, 19.36], [9.23, 6.19, 20.67], [9.23, 12.38, 20.67], [12.31, 9.29, 20.67], [7.6, 4.55, 21.98], [11.0, 1.64, 22.12], [10.54, 7.83, 22.3], [7.78, 10.75, 22.44], [12.31, 12.38, 23.75], [12.31, 6.19, 23.75], [9.23, 3.1, 23.75], [10.68, 10.75, 25.06], [7.92, 7.83, 25.2], [7.46, 1.64, 25.38], [10.86, 4.55, 25.52], [9.23, 6.23, 26.82], [9.22, 12.36, 26.83], [0.0, 9.28, 26.82], [7.76, 4.48, 28.17], [10.89, 1.76, 28.18], [10.54, 7.85, 28.51], [7.76, 10.74, 28.62], [6.52, 0.47, 29.6], [5.74, 5.66, 29.58], [9.24, 3.0, 30.18], [7.79, 1.23, 31.65], [10.7, 4.73, 31.81], [7.28, 1.02, 57.45], [0.48, 1.0, 57.31], [5.58, 11.88, 56.58], [2.18, 11.86, 56.43], [10.06, 2.96, 56.43], [3.9, 0.9, 55.43], [8.35, 1.54, 55.38], [11.69, 1.56, 55.26], [6.65, 3.07, 54.52], [1.11, 3.06, 54.35], [9.8, 11.61, 52.48], [4.27, 11.64, 52.18], [11.54, 0.73, 51.59], [2.58, 0.77, 51.36], [7.0, 1.42, 51.37], [0.85, 11.73, 50.35], [8.74, 2.84, 50.36], [5.37, 2.79, 50.13], [10.44, 1.32, 49.54], [3.64, 1.29, 49.24], [7.35, 1.12, 47.45], [0.56, 1.09, 47.16], [5.62, 12.0, 46.56], [2.25, 11.96, 46.34], [10.15, 3.06, 46.34], [3.99, 0.99, 45.33], [8.41, 1.65, 45.33], [11.78, 1.69, 45.11], [6.71, 3.16, 44.51], [1.2, 3.2, 44.22], [9.8, 11.61, 42.44], [4.27, 11.64, 42.14], [11.54, 0.73, 41.55], [2.58, 0.77, 41.32], [7.0, 1.42, 41.32], [0.85, 11.73, 40.31], [8.74, 2.84, 40.32], [5.37, 2.79, 40.09], [10.44, 1.32, 39.5], [3.64, 1.29, 39.2], [7.4, 1.01, 37.35], [0.54, 1.03, 37.13], [5.63, 11.94, 36.48], [2.28, 11.9, 36.36], [10.16, 2.99, 36.24], [3.98, 0.94, 35.3], [8.41, 1.58, 35.24], [11.87, 1.66, 35.04], [6.66, 3.08, 34.45], [1.32, 3.21, 34.36], [7.28, 9.27, 57.45], [0.48, 9.25, 57.31], [5.58, 7.75, 56.58], [2.18, 7.73, 56.43], [10.06, 11.21, 56.43], [3.9, 9.16, 55.43], [8.35, 9.79, 55.38], [11.69, 9.82, 55.26], [6.65, 11.33, 54.52], [1.11, 11.32, 54.35], [9.8, 7.48, 52.48], [4.27, 7.51, 52.18], [11.54, 8.98, 51.59], [2.58, 9.02, 51.36], [7.0, 9.68, 51.37], [0.85, 7.6, 50.35], [8.74, 11.09, 50.36], [5.37, 11.05, 50.13], [10.44, 9.57, 49.54], [3.64, 9.54, 49.24], [7.35, 9.38, 47.45], [0.56, 9.35, 47.16], [5.62, 7.88, 46.56], [2.25, 7.83, 46.34], [10.15, 11.32, 46.34], [3.99, 9.25, 45.33], [8.41, 9.9, 45.33], [11.78, 9.95, 45.11], [6.71, 11.41, 44.51], [1.2, 11.45, 44.22], [9.8, 7.48, 42.44], [4.27, 7.51, 42.14], [11.54, 8.98, 41.55], [2.58, 9.02, 41.32], [7.0, 9.68, 41.32], [0.85, 7.6, 40.31], [8.74, 11.09, 40.32], [5.37, 11.05, 40.09], [10.44, 9.57, 39.5], [3.64, 9.54, 39.2], [7.39, 9.29, 37.31], [0.56, 9.28, 37.15], [5.64, 7.8, 36.43], [2.28, 7.77, 36.33], [10.15, 11.25, 36.25], [4.0, 9.17, 35.25], [8.43, 9.86, 35.22], [11.82, 9.85, 35.09], [6.68, 11.37, 34.4], [1.26, 11.33, 34.25], [7.28, 5.14, 57.45], [0.48, 5.12, 57.31], [5.58, 3.62, 56.58], [2.18, 3.6, 56.43], [10.06, 7.09, 56.43], [3.9, 5.03, 55.43], [8.35, 5.66, 55.38], [11.69, 5.69, 55.26], [6.65, 7.2, 54.52], [1.11, 7.19, 54.35], [9.8, 3.36, 52.48], [4.27, 3.38, 52.18], [11.54, 4.85, 51.59], [2.58, 4.9, 51.36], [7.0, 5.55, 51.37], [0.85, 3.48, 50.35], [8.74, 6.96, 50.36], [5.37, 6.92, 50.13], [10.44, 5.45, 49.54], [3.64, 5.42, 49.24], [7.35, 5.25, 47.45], [0.56, 5.22, 47.16], [5.62, 3.75, 46.56], [2.25, 3.71, 46.34], [10.15, 7.19, 46.34], [3.99, 5.12, 45.33], [8.41, 5.77, 45.33], [11.78, 5.82, 45.11], [6.71, 7.29, 44.51], [1.2, 7.32, 44.22], [9.8, 3.36, 42.44], [4.27, 3.38, 42.14], [11.54, 4.85, 41.55], [2.58, 4.9, 41.32], [7.0, 5.55, 41.32], [0.85, 3.48, 40.31], [8.74, 6.96, 40.32], [5.37, 6.92, 40.09], [10.44, 5.45, 39.5], [3.64, 5.42, 39.2], [7.43, 5.18, 37.35], [0.57, 5.24, 37.24], [5.67, 3.67, 36.56], [2.27, 3.67, 36.51], [10.14, 7.12, 36.26], [4.0, 5.04, 35.42], [8.44, 5.7, 35.23], [11.85, 5.71, 35.13], [6.7, 7.19, 34.38], [1.25, 7.21, 34.23]], "largest_force_eV_per_A": 0.027}, "notes_on_the_results": {"warnings": ["ZnIn₂Te₄'s bare levels, and so the dipole, are those of its partly filled plane, and may be far from a real surface's. So may the line-up, where the crystals hardly bond."]}, "run_times": ["structure search with the learned potential PET-MAD and D3 (262 atoms): 665 s on 16 vCPUs (AMD EPYC).", "r²SCAN+rVV10 potentials and edges of a bulk crystal in our DFT code, 2 runs (7 to 20 atoms): 7 to 10 s each on 16 vCPUs (AMD EPYC).", "HSE06 band edges of a bulk crystal in our DFT code, 2 runs (7 to 20 atoms): 14 to 35 s each on 16 vCPUs (AMD EPYC).", "r²SCAN+rVV10 relaxation of a slab in our DFT code (262 atoms): 602 s on 60 vCPUs (Intel Xeon).", "r²SCAN+rVV10 single point of a slab in our DFT code (262 atoms): 322 s on 60 vCPUs (Intel Xeon).", "r²SCAN+rVV10 relaxation of a slab in our DFT code, 2 runs (112 to 150 atoms): 452 to 460 s each on 16 vCPUs (Intel Xeon).", "r²SCAN+rVV10 single point of a slab in our DFT code, 2 runs (112 to 150 atoms): 109 to 316 s each on 16 vCPUs (AMD EPYC, Intel Xeon).", "r²SCAN+rVV10 relaxation of a slab in our DFT code, with no result as it stopped with an error, 2 runs: 499 to 520 s each on 16 vCPUs (Intel Xeon).", "r²SCAN+rVV10 single point of a slab in our DFT code, with no result as it stopped with an error, 2 runs: 457 to 729 s each on 16 vCPUs (Intel Xeon)."]}